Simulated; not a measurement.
{"material": "amorphous Si₄₂La₃₅Al₂₃ oxynitride with 14% N", "family": "silicate, aluminate and oxynitride glasses", "design": {"Al": 23, "Mg": 0, "Sr": 0, "La": 35, "Y": 0, "Sc": 0, "Ta": 0, "Ti": 0, "nitrogen": 14}, "nominal_atomic_percent": {"Si": 16.16, "La": 13.47, "Al": 8.85, "O": 52.9, "N": 8.61}, "method": "One small cell of this glass, which a learned potential quenched from the melt. r²SCAN in the DFT code relaxed the atoms without spin, in a cell whose volume the potential had set, and HSE06 was run on the result. A gap lies between a cell's highest filled and lowest empty levels at Γ, so tail and defect states count. The formation energy is from the elements' crystals and O₂ and N₂ molecules, with no correction. The quench is many orders of magnitude faster than any real melt's, and the glass has no hydrogen or pores, so a deposited film may be denser or lighter. This composition may crystallise, unmix or lose nitrogen when it is really melted.", "check_against_measurements": "None of these values has been checked against measurements.", "atoms_in_the_cell": {"Al": 7, "La": 12, "N": 7, "O": 44, "Si": 13}, "shows_crystalline_order": false, "formation_energy_ev_per_atom": -3.01, "r2scan_gap_ev": 3.102, "hse06_gap_ev": 4.062, "relaxation": {"converged": true, "steps": 7, "energy_change_ev": -0.129, "largest_force_left_ev_per_angstrom": 0.042}, "structure_from_the_learned_potential": {"cubic_cell_side_angstrom": 10.569, "positions_angstrom": {"Al": [[4.429, 3.131, 8.16], [2.97, 3.777, 0.39], [6.2, 5.271, 3.494], [1.773, 10.31, 5.366], [8.834, 7.23, 3.798], [5.604, 7.741, 2.918], [8.838, 8.502, 9.498]], "La": [[5.665, 8.849, 7.403], [10.1, 6.036, 7.005], [9.242, 9.91, 5.631], [2.663, 0.492, 9.686], [2.92, 7.112, 10.126], [3.795, 5.879, 6.078], [0.722, 1.76, 2.573], [7.544, 2.073, 1.122], [7.369, 2.971, 6.09], [1.288, 2.98, 6.292], [9.756, 5.73, 0.573], [2.341, 5.787, 2.965]], "N": [[9.848, 5.857, 3.04], [3.32, 10.464, 1.477], [2.598, 0.784, 6.681], [5.6, 9.581, 3.16], [4.591, 6.412, 3.738], [5.542, 7.44, 0.981], [5.365, 1.725, 2.296]], "O": [[3.564, 1.955, 4.475], [2.335, 9.494, 3.914], [9.233, 7.475, 5.493], [9.204, 0.576, 1.777], [7.874, 1.275, 9.554], [1.893, 9.016, 8.918], [4.522, 8.987, 9.554], [3.184, 3.411, 2.239], [0.778, 9.938, 1.81], [3.232, 3.987, 7.261], [1.772, 6.743, 7.744], [4.933, 10.489, 5.564], [5.96, 3.925, 8.206], [4.322, 5.149, 0.115], [0.503, 0.825, 4.723], [5.985, 10.266, 0.694], [0.461, 3.785, 8.391], [8.913, 1.449, 7.057], [10.521, 1.318, 9.197], [1.452, 2.586, 0.179], [1.915, 5.006, 5.037], [0.994, 9.027, 6.35], [7.142, 6.95, 3.378], [7.989, 5.095, 7.433], [6.437, 4.844, 1.734], [5.673, 6.508, 7.686], [9.346, 8.652, 0.605], [5.056, 2.002, 6.912], [1.746, 5.225, 0.579], [2.329, 7.865, 1.733], [7.682, 4.49, 4.223], [7.0, 9.106, 5.511], [7.067, 8.577, 9.493], [3.774, 2.649, 9.711], [3.512, 8.278, 6.804], [9.158, 9.776, 8.317], [9.309, 8.887, 3.236], [5.226, 3.824, 4.124], [7.274, 0.927, 4.653], [9.545, 3.147, 2.853], [9.517, 3.493, 0.007], [6.917, 5.664, 9.918], [9.848, 4.019, 5.358], [9.552, 6.954, 9.147]], "Si": [[4.015, 1.221, 5.926], [0.18, 2.896, 9.706], [5.792, 5.768, 0.575], [9.303, 4.439, 3.839], [6.245, 10.236, 4.574], [9.044, 0.836, 8.569], [5.83, 8.799, 10.545], [2.298, 9.4, 2.304], [6.671, 5.367, 8.307], [2.003, 8.342, 7.434], [4.407, 2.738, 3.222], [9.707, 9.613, 1.842], [4.96, 0.112, 1.983]]}}, "structure_relaxed_by_dft": {"cubic_cell_side_angstrom": 10.569, "positions_angstrom": {"Al": [[4.441, 3.132, 8.163], [2.986, 3.764, 0.403], [6.184, 5.286, 3.492], [1.803, 10.305, 5.341], [8.835, 7.237, 3.807], [5.597, 7.746, 2.915], [8.831, 8.504, 9.521]], "La": [[5.68, 8.854, 7.384], [10.108, 6.009, 6.985], [9.247, 9.913, 5.625], [2.697, 0.463, 9.742], [2.893, 7.085, 10.091], [3.797, 5.882, 6.095], [0.62, 1.8, 2.566], [7.541, 2.132, 1.137], [7.367, 2.957, 6.081], [1.329, 2.981, 6.297], [9.728, 5.688, 0.599], [2.337, 5.813, 2.969]], "N": [[9.846, 5.856, 3.059], [3.333, 10.449, 1.506], [2.605, 0.79, 6.665], [5.613, 9.582, 3.153], [4.595, 6.411, 3.754], [5.511, 7.434, 0.965], [5.376, 1.726, 2.298]], "O": [[3.578, 1.972, 4.485], [2.326, 9.421, 3.904], [9.229, 7.481, 5.516], [9.176, 0.582, 1.821], [7.868, 1.273, 9.573], [1.868, 9.04, 8.905], [4.505, 9.001, 9.532], [3.208, 3.435, 2.251], [0.771, 9.989, 1.814], [3.233, 3.981, 7.278], [1.758, 6.771, 7.726], [4.951, 10.5, 5.535], [5.964, 3.942, 8.158], [4.318, 5.14, 0.118], [0.532, 0.836, 4.699], [5.957, 10.26, 0.68], [0.487, 3.777, 8.414], [8.917, 1.43, 7.071], [10.52, 1.3, 9.205], [1.483, 2.56, 0.184], [1.939, 4.993, 5.045], [0.99, 9.04, 6.336], [7.155, 6.964, 3.32], [8.017, 5.102, 7.448], [6.429, 4.829, 1.732], [5.708, 6.517, 7.681], [9.329, 8.665, 0.63], [5.069, 1.989, 6.923], [1.744, 5.195, 0.558], [2.265, 7.873, 1.678], [7.664, 4.551, 4.271], [7.005, 9.089, 5.484], [7.052, 8.583, 9.493], [3.811, 2.635, 9.726], [3.514, 8.313, 6.817], [9.148, 9.774, 8.328], [9.339, 8.891, 3.254], [5.261, 3.816, 4.126], [7.299, 0.918, 4.663], [9.4, 3.187, 2.785], [9.552, 3.446, 0.026], [6.91, 5.639, 9.922], [9.856, 3.965, 5.305], [9.558, 6.961, 9.173]], "Si": [[4.03, 1.216, 5.926], [0.208, 2.868, 9.709], [5.781, 5.76, 0.572], [9.262, 4.451, 3.834], [6.266, 10.232, 4.563], [9.035, 0.83, 8.583], [5.804, 8.794, 10.528], [2.28, 9.39, 2.293], [6.691, 5.374, 8.306], [1.999, 8.366, 7.428], [4.421, 2.744, 3.236], [9.705, 9.623, 1.861], [4.975, 0.112, 1.989]]}}, "run_times": ["a learned potential's quench at 7 K/ps in LAMMPS, 4 melts to a run, 4 runs (398 to 400 atoms): 2,531 to 5,388 s each on 4 vCPUs (AMD EPYC, Intel Xeon).", "a learned potential's quench of 6 small cells in LAMMPS (78 atoms): 360 s on 4 vCPUs (AMD EPYC).", "r²SCAN relaxation, 6 runs (78 to 83 atoms): 32 to 133 s each on 16 vCPUs (AMD EPYC, Intel Xeon).", "r²SCAN single point, 6 runs (78 to 83 atoms): 7 to 19 s each on 16 vCPUs (AMD EPYC, Intel Xeon).", "HSE06 single point, 6 runs (78 to 83 atoms): 20 to 51 s each on 16 vCPUs (AMD EPYC, Intel Xeon)."]}